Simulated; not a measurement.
{"series": "Adsorption of compounds of Al on fluorinated β-Ga₂O₃(010), with 2.9 terminal F and 8.7 bridging F per nm², beyond DFT", "what_changes": "the ligands", "about": "These values are gathered from the members' own records, and the series may have further members that aren't given here. A pair of members is compared in the methods that have both. The methods disagree on it if two put it in opposite orders, each by more than any stated margin, and it's otherwise too close to tell if one is within that margin. Signs are counted likewise. A percentage is null where the mean size is within the margin. Agreement between methods doesn't show that they're right.", "quantities": [{"quantity": "adsorption energy, in eV", "methods_and_checks": ["Plane-wave PAW DFT, with one adsorbate in a periodic slab's cell. A learned potential proposed the poses, r²SCAN+rVV10 relaxed the best, and the other functionals took its lowest structure, which they relaxed again on metals and left as it was elsewhere, so another form may be lower in them. Each value is for the lowest structure found in which the adsorbate stays whole, counted from the clean slab and the free adsorbate, and is negative for binding. A member that reacted in every start, or in effect in its lowest structure, is missing. Reactions weren't searched for and no barrier was calculated, so a member with no remark on a lower product may be only metastable too. Members can also differ in their cell, as each one's coverage shows, and unlike surfaces in their slab's thickness and in how fully they're ended. The methods beyond DFT are single points on r²SCAN+rVV10's structures. The RPA takes the whole slab and PBEsol's orbitals, and rSE adds renormalised single excitations. A CCSD(T)-corrected value is RPA+rSE's on the slab, or failing that r²SCAN+rVV10's, plus CCSD(T)'s difference from it on a capped cluster."], "members": [{"member": "AlCl3", "note": "0.7 per nm²; Al bonded to the surface's F at 1.74 Å; counted from a metastable form of the clean slab; counted from the monomer, though its vapour can be largely dimers; in r²SCAN+rVV10 its class is unchecked against measurements; in RPA+rSE its class is unchecked against measurements", "RPA+rSE": -2.36, "RPA": -2.21, "r²SCAN+rVV10": -2.55, "rev-vdW-DF2": -2.16, "RPBE-D3": -1.82, "HSE06-D3": -2.47, "ωB97M-V": -2.47}, {"member": "AlMe2Cl", "note": "0.7 per nm²; Al bonded to the surface's F at 1.72 Å; counted from a metastable form of the clean slab; counted from the monomer, though its vapour can be largely dimers; the search also met a lower product of a reaction, at -3.58 eV in r²SCAN+rVV10; in r²SCAN+rVV10 its class is unchecked against measurements; in RPA+rSE its class is unchecked against measurements", "RPA+rSE": -2.17, "RPA": -2.01, "r²SCAN+rVV10": -2.44, "rev-vdW-DF2": -2.03, "RPBE-D3": -1.69, "HSE06-D3": -2.3, "ωB97M-V": -2.34}, {"member": "AlMe3", "note": "0.7 per nm²; Al bonded to the surface's F at 1.74 Å, with 1 Al–C bond much stretched; counted from a metastable form of the clean slab; counted from the monomer, though its vapour can be largely dimers; the search also met a lower product of a reaction, at -3.66 eV in r²SCAN+rVV10; in r²SCAN+rVV10 its class is unchecked against measurements; its own record has a doubt; in RPA+rSE its class is unchecked against measurements", "RPA+rSE": -1.92, "RPA": -1.78, "rev-vdW-DF2": -1.87, "RPBE-D3": -1.66, "HSE06-D3": -2.04, "ωB97M-V": -2.11}]}]}